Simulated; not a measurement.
{"formula": "Ir2AuZn4", "space_group": "Cmmm", "property": "plasma frequency and Fermi velocity", "method": {"name": "r²SCAN", "program": "The DFT code and BoltzTraP2 26.3.1", "known_error": "In our tests on 28 metals, its plasma frequencies missed the measured ones by 13% in the median and were mostly too high, most of all in the magnets Fe and FeSn, at 1.7 and 2.6 times the measured."}, "notes": ["BoltzTraP2 interpolated the bands from 808 irreducible k-points. The sums over the Fermi surface are at 300 K, without spin–orbit coupling. The plasma frequency is Drude's, unscreened. All electrons are taken to have one mean free path λ, which isn't calculated. Correlations that make electrons heavier are left out."], "structure": {"cell": {"a": 5.899, "b": 8.574, "c": 4.244}, "sites": [["Ir", "4i", 0, 0.2667, 0], ["Au", "2c", 0.5, 0, 0.5], ["Zn", "4f", 0.25, 0.25, 0.5], ["Zn", "4g", 0.2116, 0, 0]], "relaxed_in": "r²SCAN", "starting_structure": "a guess, made by putting other elements into another crystal's structure, and relaxing or resizing it with learned potentials"}, "values": {"plasma_frequency_eV": 5.05, "rms_fermi_velocity_1e5_m_per_s": 7.73, "resistivity_times_mean_free_path_1e-16_ohm_m2": 15.4, "lowest_plasma_frequency_eV": 3.24, "highest_plasma_frequency_eV": 6.3, "resistivity_times_mean_free_path_along_best_axis_1e-16_ohm_m2": 10.9, "resistivity_times_mean_free_path_along_worst_axis_1e-16_ohm_m2": 33.0}, "ground_state": {"method": "r²SCAN", "program": "dft", "energy_above_hull_meV_per_atom": 0, "magnetic_order": "none"}, "notes_on_the_results": {"notes": ["The plasma frequency is 6.30 eV along c, 5.15 along b and 3.24 along a, with a root mean square of 5.05. On their own k-mesh, these sums have 0.25 states per eV and atom at the Fermi level.", "The resistivity times λ is 10.9 × 10⁻¹⁶ Ω m² along c, 13.9 along b and 33.0 along a, with a harmonic mean of 15.4."]}, "run_times": {"this_property": ["r²SCAN single point with band energies (7 atoms, 420 k-points, bands at 120 k-points): 15 s on 4 vCPUs (AMD EPYC).", "r²SCAN single point with band energies, 4 runs (7 atoms, 420 k-points): from 10 s (bands at 320 k-points) to 12 s (bands at 808 k-points) on 16 vCPUs (AMD EPYC), summing to 44 s.", "BoltzTraP2, band interpolation and Boltzmann transport, 3 runs (7 atoms): from 7 s (4 bands, 120 irreducible k-points) to 10 s (5 bands, 808 irreducible k-points) on 4 vCPUs (AMD EPYC), summing to 25 s.", "Together these used 14 vCPU-minutes."]}}